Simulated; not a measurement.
{"series": "Paramagnetic Ru on a site of a group-IV crystal, at the charge +1, with S = 1/2", "what_changes": "the host or the site, and with them perhaps the atom that holds the spin", "about": "These values are gathered from the members' own records, and the series may have further members that aren't given here. A pair of members is compared in the methods that have both. The methods disagree on it if two put it in opposite orders, each by more than any stated margin, and it's otherwise too close to tell if one is within that margin. Signs are counted likewise. A percentage is null where the mean size is within the margin. Agreement between methods doesn't show that they're right.", "quantities": [{"quantity": "the isotropic hyperfine coupling of ¹⁰¹Ru, in MHz", "methods_and_checks": ["These are calculated by DFT in VASP, in HSE06, a dielectric-dependent PBE0, r²SCAN and PBEsol, all at HSE06's static structure, with no spin–orbit coupling. Even in the hybrids, a small isotropic part can be off by tens of per cent or more for that reason, as each record's tests on radicals show. Each cell has one k-point. For the same spin density a coupling goes as 1/S. Against measured couplings, HSE06's median error in size was 7% for nuclei other than transition-metal guests' own, which passed our check, and 39% for those, which missed it: d³ and d⁵ ions were too small, and the d⁷ and d⁸ ions of Co, Ni and Cu too large."], "members": [{"member": "Ru_C(+1) in diamond", "note": "no value for PBEsol, whose state differs from HSE06's", "HSE06": 37.2, "DD-PBE0": 34.3, "r²SCAN": 12.0}, {"member": "Ru_Si(+1) in 3C-SiC", "note": "its own record has a further note", "HSE06": 46.1, "DD-PBE0": 42.3, "r²SCAN": 40.5, "PBEsol": 26.0}, {"member": "Ru_Si(+1) in 4H-SiC", "note": "on the hexagonal site of Si; its one k-point may be rough", "HSE06": 47.6, "DD-PBE0": 43.1, "r²SCAN": 42.5, "PBEsol": 27.1}], "agreement": {"margin": 1.0, "all methods": {"on_each_member's_sign": {"agree": 3, "disagree": 0}, "on_each_pair's_order": {"agree": 2, "disagree": 0, "too_close_to_tell": 1}}, "DD-PBE0 against HSE06": {"on_each_member's_sign": {"agree": 3, "disagree": 0}, "on_each_pair's_order": {"agree": 2, "disagree": 0, "too_close_to_tell": 1}, "mean_difference": -3.73, "mean_absolute_difference_as_percent_of_the_mean_size": 8.6, "mean_absolute_difference_in_changes_between_members_as_percent_of_their_mean_size": 15.4}, "r²SCAN against HSE06": {"on_each_member's_sign": {"agree": 3, "disagree": 0}, "on_each_pair's_order": {"agree": 3, "disagree": 0}, "mean_difference": -12.0, "mean_absolute_difference_as_percent_of_the_mean_size": 27.4, "mean_absolute_difference_in_changes_between_members_as_percent_of_their_mean_size": 193.3}, "PBEsol against HSE06": {"on_each_member's_sign": {"agree": 2, "disagree": 0}, "on_each_pair's_order": {"agree": 1, "disagree": 0}, "mean_difference": -20.3, "mean_absolute_difference_as_percent_of_the_mean_size": 43.3, "mean_absolute_difference_in_changes_between_members_as_percent_of_their_mean_size": 26.7}}}, {"quantity": "the net spin in the space that is nearer to the guest than to any other atom, in electrons", "methods_and_checks": ["These are calculated by DFT in VASP, in HSE06, a dielectric-dependent PBE0, r²SCAN and PBEsol, all at HSE06's static structure, with no spin–orbit coupling. Even in the hybrids, a small isotropic part can be off by tens of per cent or more for that reason, as each record's tests on radicals show. Each cell has one k-point. For the same spin density a coupling goes as 1/S. Against measured couplings, HSE06's median error in size was 7% for nuclei other than transition-metal guests' own, which passed our check, and 39% for those, which missed it: d³ and d⁵ ions were too small, and the d⁷ and d⁸ ions of Co, Ni and Cu too large."], "members": [{"member": "Ru_C(+1) in diamond", "note": "no value for PBEsol, whose state differs from HSE06's", "HSE06": 0.789, "DD-PBE0": 0.763, "r²SCAN": 0.436}, {"member": "Ru_Si(+1) in 3C-SiC", "note": "its own record has a further note", "HSE06": 0.727, "DD-PBE0": 0.674, "r²SCAN": 0.651, "PBEsol": 0.551}, {"member": "Ru_Si(+1) in 4H-SiC", "note": "on the hexagonal site of Si; its one k-point may be rough", "HSE06": 0.726, "DD-PBE0": 0.673, "r²SCAN": 0.657, "PBEsol": 0.565}], "agreement": {"margin": 0.02, "all methods": {"on_each_member's_sign": {"agree": 3, "disagree": 0}, "on_each_pair's_order": {"agree": 0, "disagree": 2, "too_close_to_tell": 1}}, "DD-PBE0 against HSE06": {"on_each_member's_sign": {"agree": 3, "disagree": 0}, "on_each_pair's_order": {"agree": 2, "disagree": 0, "too_close_to_tell": 1}, "mean_difference": -0.044, "mean_absolute_difference_as_percent_of_the_mean_size": 5.9, "mean_absolute_difference_in_changes_between_members_as_percent_of_their_mean_size": 42.9}, "r²SCAN against HSE06": {"on_each_member's_sign": {"agree": 3, "disagree": 0}, "on_each_pair's_order": {"agree": 0, "disagree": 2, "too_close_to_tell": 1}, "mean_difference": -0.166, "mean_absolute_difference_as_percent_of_the_mean_size": 22.2, "mean_absolute_difference_in_changes_between_members_as_percent_of_their_mean_size": 450.8}, "PBEsol against HSE06": {"on_each_member's_sign": {"agree": 2, "disagree": 0}, "on_each_pair's_order": {"agree": 0, "disagree": 0, "too_close_to_tell": 1}, "mean_difference": -0.168, "mean_absolute_difference_as_percent_of_the_mean_size": 23.2, "mean_absolute_difference_in_changes_between_members_as_percent_of_their_mean_size": null}}}]}